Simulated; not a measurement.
{"series": "Selective deposition: each precursor on a layer of IiPr [1,3-diisopropylimidazol-2-ylidene] on amorphous Al₂O₃ with 7.2 OH per nm²", "what_changes": "the precursor", "about": "These values are gathered from the members' own records, and the series may have further members that aren't given here. A pair of members is compared in the methods that have both. The methods disagree on it if two put it in opposite orders, each by more than any stated margin, and it's otherwise too close to tell if one is within that margin. Signs are counted likewise. A percentage is null where the mean size is within the margin. Agreement between methods doesn't show that they're right.", "quantities": [{"quantity": "the whole precursor's adsorption energy on the full layer, in eV", "methods_and_checks": ["Plane-wave PAW DFT on slabs in the DFT code. Learned potentials proposed the structures, r²SCAN+rVV10 converged them, and any other method is a single point on those. Energies have no zero-point terms. Each member has the fastest of its searched reactions, by transition-state theory at 250 °C and 10 Pa, so the sort can change along the series. A product can fall back until its by-product leaves, or until a further step uses it up, which is assumed to take a second. An H atom that splits off an arriving molecule on a metal is assumed not to return. The layer is one packing in a small periodic cell, on an ideal slab, and a missing molecule repeats in every cell. A real layer has a range of gaps, and boundaries and dirt, and can spread aside to make room. A co-reactant can also change it, as by hydrolysing a silane's remaining ligands. So these numbers don't say whether a real film grows. No barrier in a layer has been checked against a measurement. Forty cases on layers were searched again, from another seed and with twice the effort. In r²SCAN+rVV10, 76 bound states moved by 0.06 eV on average (5% of the binding), and three were lower by 0.2 to 0.9 eV. 126 reactions' tops moved by 0.15 eV (13% of their mean distance from the gas's level): 12 were lower by 0.2 to 1.3 eV, and 14 higher by 0.2 to 1.0. So the fastest rate at 250 °C moved over a hundredfold on 17 of 75 faces. Both searches share their potentials and their rules for sites, and can miss the same path. These are calculated steps on ideal slabs, and no forecast of whether or where a film grows, even where the methods agree. A rule that we built on such steps called 22 of 50 published cases of selective deposition rightly (44%), where always saying “no selectivity” gets 25."], "members": [{"member": "MoCl₅ [molybdenum pentachloride]", "r²SCAN+rVV10": -2.08, "rev-vdW-DF2": -1.88, "optB88-vdW": -2.21, "HSE06-D3(BJ)": -2.18}, {"member": "MoO₂Cl₂ [dichlorodioxomolybdenum]", "r²SCAN+rVV10": -1.76, "rev-vdW-DF2": -1.57, "optB88-vdW": -1.82, "HSE06-D3(BJ)": -1.87, "ωB97M-V": -1.73}], "agreement": {"margin": 0.1, "all methods": {"on_each_member's_sign": {"agree": 2, "disagree": 0}, "on_each_pair's_order": {"agree": 1, "disagree": 0}}, "rev-vdW-DF2 against r²SCAN+rVV10": {"on_each_member's_sign": {"agree": 2, "disagree": 0}, "on_each_pair's_order": {"agree": 1, "disagree": 0}, "mean_difference": 0.195, "mean_absolute_difference_as_percent_of_the_mean_size": 10.2, "mean_absolute_difference_in_changes_between_members_as_percent_of_their_mean_size": 3.1}, "optB88-vdW against r²SCAN+rVV10": {"on_each_member's_sign": {"agree": 2, "disagree": 0}, "on_each_pair's_order": {"agree": 1, "disagree": 0}, "mean_difference": -0.095, "mean_absolute_difference_as_percent_of_the_mean_size": 4.9, "mean_absolute_difference_in_changes_between_members_as_percent_of_their_mean_size": 21.9}, "HSE06-D3(BJ) against r²SCAN+rVV10": {"on_each_member's_sign": {"agree": 2, "disagree": 0}, "on_each_pair's_order": {"agree": 1, "disagree": 0}, "mean_difference": -0.105, "mean_absolute_difference_as_percent_of_the_mean_size": 5.5, "mean_absolute_difference_in_changes_between_members_as_percent_of_their_mean_size": 3.1}}}, {"quantity": "the energy of the fastest reaction's top on the full layer, from the reactants, in eV", "methods_and_checks": ["Plane-wave PAW DFT on slabs in the DFT code. Learned potentials proposed the structures, r²SCAN+rVV10 converged them, and any other method is a single point on those. Energies have no zero-point terms. Each member has the fastest of its searched reactions, by transition-state theory at 250 °C and 10 Pa, so the sort can change along the series. A product can fall back until its by-product leaves, or until a further step uses it up, which is assumed to take a second. An H atom that splits off an arriving molecule on a metal is assumed not to return. The layer is one packing in a small periodic cell, on an ideal slab, and a missing molecule repeats in every cell. A real layer has a range of gaps, and boundaries and dirt, and can spread aside to make room. A co-reactant can also change it, as by hydrolysing a silane's remaining ligands. So these numbers don't say whether a real film grows. No barrier in a layer has been checked against a measurement. Forty cases on layers were searched again, from another seed and with twice the effort. In r²SCAN+rVV10, 76 bound states moved by 0.06 eV on average (5% of the binding), and three were lower by 0.2 to 0.9 eV. 126 reactions' tops moved by 0.15 eV (13% of their mean distance from the gas's level): 12 were lower by 0.2 to 1.3 eV, and 14 higher by 0.2 to 1.0. So the fastest rate at 250 °C moved over a hundredfold on 17 of 75 faces. Both searches share their potentials and their rules for sites, and can miss the same path. These are calculated steps on ideal slabs, and no forecast of whether or where a film grows, even where the methods agree. A rule that we built on such steps called 22 of 50 published cases of selective deposition rightly (44%), where always saying “no selectivity” gets 25."], "members": [{"member": "MoCl₅ [molybdenum pentachloride]", "note": "O–H* + MoCl₅ → O–MoCl₄* + HCl. Somewhere on its path other bonds changed too, or an inhibitor was pushed up.", "r²SCAN+rVV10": -1.48, "rev-vdW-DF2": -1.35, "optB88-vdW": -1.65, "HSE06-D3(BJ)": -1.6}, {"member": "MoO₂Cl₂ [dichlorodioxomolybdenum]", "note": "O–H* + MoO₂Cl₂ → O–MoO₂Cl* + HCl.", "r²SCAN+rVV10": -1.02, "rev-vdW-DF2": -0.88, "optB88-vdW": -1.11, "HSE06-D3(BJ)": -1.09, "ωB97M-V": -0.88}], "agreement": {"margin": 0.1, "all methods": {"on_each_member's_sign": {"agree": 2, "disagree": 0}, "on_each_pair's_order": {"agree": 1, "disagree": 0}}, "rev-vdW-DF2 against r²SCAN+rVV10": {"on_each_member's_sign": {"agree": 2, "disagree": 0}, "on_each_pair's_order": {"agree": 1, "disagree": 0}, "mean_difference": 0.135, "mean_absolute_difference_as_percent_of_the_mean_size": 10.8, "mean_absolute_difference_in_changes_between_members_as_percent_of_their_mean_size": 2.2}, "optB88-vdW against r²SCAN+rVV10": {"on_each_member's_sign": {"agree": 2, "disagree": 0}, "on_each_pair's_order": {"agree": 1, "disagree": 0}, "mean_difference": -0.13, "mean_absolute_difference_as_percent_of_the_mean_size": 10.4, "mean_absolute_difference_in_changes_between_members_as_percent_of_their_mean_size": 17.4}, "HSE06-D3(BJ) against r²SCAN+rVV10": {"on_each_member's_sign": {"agree": 2, "disagree": 0}, "on_each_pair's_order": {"agree": 1, "disagree": 0}, "mean_difference": -0.095, "mean_absolute_difference_as_percent_of_the_mean_size": 7.6, "mean_absolute_difference_in_changes_between_members_as_percent_of_their_mean_size": 10.9}}}]}